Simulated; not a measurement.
{"series": "Clusters of 6 atoms on α-cristobalite SiO₂(101) with 4.9 Cl per nm²", "what_changes": "the metal", "about": "These values are gathered from the members' own records, and the series may have further members that aren't given here. A pair of members is compared in the methods that have both. The methods disagree on it if two put it in opposite orders, each by more than any stated margin, and it's otherwise too close to tell if one is within that margin. Signs are counted likewise. A percentage is null where the mean size is within the margin. Agreement between methods doesn't show that they're right.", "quantities": [{"quantity": "binding per atom, against lone adatoms, in eV", "methods_and_checks": ["Slab DFT in our DFT code, on the lowest flat and heaped clusters that a search with learned potentials and DFT found. Each semilocal method relaxed those, and any hybrid's or VASP's values are single points. A positive binding is a gain. One that breaks or much stretches a bond of the slab counts as reacted, and is used only where no other was found, or where most clusters react. A cluster is heaped if an atom sits on top of others, or stands over 1.2 Å above one and clearly further from the slab, so an upright one counts. Any other is called flat, and can be tilted, puckered or even three-dimensional. Either may be a saddle. This method missed our own marks against measurements. In r²SCAN+rVV10, dimers' binding on metals had a median error of 47% (0.09 eV; always guessing the measured median gives 34%), too strong in 6 of 14, with the right sign in 10 of 11 changes over 0.1 eV. Lone atoms' binding, nearly all on metals, had a median error of 26% (0.53 eV; always guessing the measured median gives 15%), too strong in 21 of 26, with the right sign in 48 of 62 changes over 0.1 eV. Whether the flat cluster of six is the lower gave the observed wetting in 50 of 59 pairs, and wrongly said 'wets' in 9 and 'does not wet' in 0, while guessing that metals alone are wetted gets 50. No nitride, silica or passivated face was among these. The search can miss a form's lowest cluster, and the slab, its mesh or a sheet's cell can be too small. A search of twice the effort from another seed, on 25 random pairs whose surface mostly stays intact, ended over 0.1 eV lower for 8 of 129 structures and as much higher for 1 (by at most 1.2 eV, or 11% of that one's binding against free atoms). It found 6 forms that the first hadn't, and missed 3. With a denser mesh (and a metal one layer thicker) or a wider sheet, the binding per atom of 12 clusters of four against free atoms moved by at most 0.09 eV (2%). Heaped less flat moved by at most 0.11 eV (10% of its mean size), but for one case whose new search missed the lowest heap, by 2.0 eV."], "members": [{"member": "Co", "note": "In r²SCAN+rVV10 the lone adatom has sunk into the surface, while 6 of the 6 atoms of the cluster that the energies use lie over 1.5 Å higher. So its bindings against lone adatoms include the cost of bringing those up, and don't say how atoms bind when they meet on top of the surface. A reacted structure lies 3.3 eV lower in r²SCAN+rVV10. Its own record lists doubts.", "r²SCAN+rVV10": 1.79, "rev-vdW-DF2": 1.87, "HSE06+D3(BJ)": 1.64}, {"member": "Cu", "note": "Its flat form's atoms differ in height by 1.1 Å, so that form isn't a level layer. Its own record lists doubts.", "r²SCAN+rVV10": 2.0, "PBEsol": 2.15, "rev-vdW-DF2": 1.8, "HSE06+D3(BJ)": 1.57}, {"member": "Ir", "note": "A reacted structure lies 3.4 eV lower in r²SCAN+rVV10. Its own record lists doubts.", "r²SCAN+rVV10": 2.58, "PBEsol": 2.64, "rev-vdW-DF2": 2.7, "HSE06+D3(BJ)": 2.14}, {"member": "Mo", "note": "A reacted structure lies 2.7 eV lower in r²SCAN+rVV10. Its own record lists doubts.", "r²SCAN+rVV10": 2.57, "PBEsol": 3.9, "rev-vdW-DF2": 3.52, "HSE06+D3(BJ)": 2.21}, {"member": "Rh", "note": "A reacted structure lies 3.4 eV lower in r²SCAN+rVV10. Its own record lists doubts.", "r²SCAN+rVV10": 1.71, "PBEsol": 1.75, "rev-vdW-DF2": 1.88, "HSE06+D3(BJ)": 1.32}, {"member": "Ru", "note": "A reacted structure lies 1.6 eV lower in r²SCAN+rVV10. Its own record lists doubts.", "r²SCAN+rVV10": 2.66, "HSE06+D3(BJ)": 2.18}, {"member": "W", "note": "A reacted structure lies 3.2 eV lower in r²SCAN+rVV10. Its own record lists doubts.", "r²SCAN+rVV10": 4.15, "rev-vdW-DF2": 4.85, "HSE06+D3(BJ)": 3.82}], "agreement": {"margin": 0.04, "all methods": {"on_each_member's_sign": {"agree": 7, "disagree": 0}, "on_each_pair's_order": {"agree": 15, "disagree": 2, "too_close_to_tell": 4}}, "HSE06+D3(BJ) against r²SCAN+rVV10": {"on_each_member's_sign": {"agree": 7, "disagree": 0}, "on_each_pair's_order": {"agree": 17, "disagree": 1, "too_close_to_tell": 3}, "mean_difference": -0.369, "mean_absolute_difference_as_percent_of_the_mean_size": 14.8, "mean_absolute_difference_in_changes_between_members_as_percent_of_their_mean_size": 13.3}, "rev-vdW-DF2 against r²SCAN+rVV10": {"on_each_member's_sign": {"agree": 6, "disagree": 0}, "on_each_pair's_order": {"agree": 11, "disagree": 2, "too_close_to_tell": 2}, "mean_difference": 0.303, "mean_absolute_difference_as_percent_of_the_mean_size": 15.0, "mean_absolute_difference_in_changes_between_members_as_percent_of_their_mean_size": 50.6}, "PBEsol against r²SCAN+rVV10": {"on_each_member's_sign": {"agree": 4, "disagree": 0}, "on_each_pair's_order": {"agree": 5, "disagree": 0, "too_close_to_tell": 1}, "mean_difference": 0.395, "mean_absolute_difference_as_percent_of_the_mean_size": 17.8, "mean_absolute_difference_in_changes_between_members_as_percent_of_their_mean_size": 124.5}}}, {"quantity": "energy per atom over the bulk metal, in eV", "methods_and_checks": ["Slab DFT in our DFT code, on the lowest flat and heaped clusters that a search with learned potentials and DFT found. Each semilocal method relaxed those, and any hybrid's or VASP's values are single points. A positive binding is a gain. One that breaks or much stretches a bond of the slab counts as reacted, and is used only where no other was found, or where most clusters react. A cluster is heaped if an atom sits on top of others, or stands over 1.2 Å above one and clearly further from the slab, so an upright one counts. Any other is called flat, and can be tilted, puckered or even three-dimensional. Either may be a saddle. This method missed our own marks against measurements. In r²SCAN+rVV10, dimers' binding on metals had a median error of 47% (0.09 eV; always guessing the measured median gives 34%), too strong in 6 of 14, with the right sign in 10 of 11 changes over 0.1 eV. Lone atoms' binding, nearly all on metals, had a median error of 26% (0.53 eV; always guessing the measured median gives 15%), too strong in 21 of 26, with the right sign in 48 of 62 changes over 0.1 eV. Whether the flat cluster of six is the lower gave the observed wetting in 50 of 59 pairs, and wrongly said 'wets' in 9 and 'does not wet' in 0, while guessing that metals alone are wetted gets 50. No nitride, silica or passivated face was among these. The search can miss a form's lowest cluster, and the slab, its mesh or a sheet's cell can be too small. A search of twice the effort from another seed, on 25 random pairs whose surface mostly stays intact, ended over 0.1 eV lower for 8 of 129 structures and as much higher for 1 (by at most 1.2 eV, or 11% of that one's binding against free atoms). It found 6 forms that the first hadn't, and missed 3. With a denser mesh (and a metal one layer thicker) or a wider sheet, the binding per atom of 12 clusters of four against free atoms moved by at most 0.09 eV (2%). Heaped less flat moved by at most 0.11 eV (10% of its mean size), but for one case whose new search missed the lowest heap, by 2.0 eV."], "members": [{"member": "Co", "note": "A reacted structure lies 3.3 eV lower in r²SCAN+rVV10. Its own record lists doubts.", "r²SCAN+rVV10": 2.34, "PBEsol": 2.43, "rev-vdW-DF2": 2.27}, {"member": "Cu", "note": "Its flat form's atoms differ in height by 1.1 Å, so that form isn't a level layer. Its own record lists doubts.", "r²SCAN+rVV10": 1.84, "PBEsol": 1.76, "rev-vdW-DF2": 1.62}, {"member": "Ir", "note": "A reacted structure lies 3.4 eV lower in r²SCAN+rVV10. Its own record lists doubts.", "r²SCAN+rVV10": 3.39, "PBEsol": 3.43, "rev-vdW-DF2": 3.25}, {"member": "Mo", "note": "A reacted structure lies 2.7 eV lower in r²SCAN+rVV10. Its own record lists doubts.", "r²SCAN+rVV10": 3.18, "PBEsol": 3.12, "rev-vdW-DF2": 3.01}, {"member": "Rh", "note": "A reacted structure lies 3.4 eV lower in r²SCAN+rVV10. Its own record lists doubts.", "r²SCAN+rVV10": 2.64, "PBEsol": 2.66, "rev-vdW-DF2": 2.57}, {"member": "Ru", "note": "A reacted structure lies 1.6 eV lower in r²SCAN+rVV10. Its own record lists doubts.", "r²SCAN+rVV10": 3.1}, {"member": "W", "note": "A reacted structure lies 3.2 eV lower in r²SCAN+rVV10. Its own record lists doubts.", "r²SCAN+rVV10": 3.87, "rev-vdW-DF2": 3.57}], "agreement": {"margin": 0.04, "all methods": {"on_each_member's_sign": {"agree": 6, "disagree": 0}, "on_each_pair's_order": {"agree": 15, "disagree": 0}}, "rev-vdW-DF2 against r²SCAN+rVV10": {"on_each_member's_sign": {"agree": 6, "disagree": 0}, "on_each_pair's_order": {"agree": 15, "disagree": 0}, "mean_difference": -0.162, "mean_absolute_difference_as_percent_of_the_mean_size": 5.6, "mean_absolute_difference_in_changes_between_members_as_percent_of_their_mean_size": 11.8}, "PBEsol against r²SCAN+rVV10": {"on_each_member's_sign": {"agree": 5, "disagree": 0}, "on_each_pair's_order": {"agree": 10, "disagree": 0}, "mean_difference": 0.002, "mean_absolute_difference_as_percent_of_the_mean_size": 2.2, "mean_absolute_difference_in_changes_between_members_as_percent_of_their_mean_size": 11.2}}}]}